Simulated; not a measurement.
{"material": "F-43m GaAs(110) on I-42d ZnSiAs₂(110)", "family": "junctions of semiconductors and insulators", "design": {"substrate": "ZnSiAs2", "film": "GaAs", "fit": 1}, "method": "One abrupt interface between two stoichiometric slabs in vacuum, at 0 K, with the film strained to the substrate. Indices are on the axes of each space group's standard setting. Each crystal was relaxed beforehand in r²SCAN+rVV10 in VASP. The learned potential PET-MAD ranked its faces and endings, and with D3 chose the arrangement, and but for magnetic metals and some other magnets set the film's thinning and inner displacements and each slab's far face, which DFT holds as they are. r²SCAN+rVV10 in our DFT code (PAW, 480 eV, dipole correction) relaxed up to 6 Å on each side of the interface, and the same atoms of each slab alone, for up to three pairs of endings. The values are those of the pair with the highest work of separation less the cost of its two cuts, which is the potential's less what the bare slabs gain in DFT. Band edges are those of the unstrained bulk crystals in HSE06, plus any spin–orbit shift from r²SCAN in VASP, lined up by the atoms' potentials in each slab's middle, and followed to the interface along any field there.", "check_against_measurements": {"summary": "The valence offsets were compared with published measurements on 103 pairs, whatever face was measured, and the conduction offsets on 40, many of them derived from measured gaps. They were 0.91 and 0.93 eV off (root mean square). Half of the valence offsets were within 0.38 eV, but 19 missed by over 1 eV, and the worst by 3.9 eV. Sorted afterwards, those with a face that is said to be made neutral by a partly filled plane, or with a warning of a field, did no better than predicting no change, and those with a gap of over 6 eV were about 1.2 eV off. The work and the dipole are unchecked. About a fifth of the library was added after this comparison: most of its magnets, ordered alloys and semimetals, every crystal of over 24 atoms, and those with Pr, Nd or a noble gas.", "properties": {"valence offset": {"bar": "missed, with a mean error in a change of 0.92 eV, against a bar of 0.35 and 1.76 for predicting no change", "least_change_taken_as_resolved": "0.95 eV"}, "conduction offset": {"bar": "missed, with a mean error in a change of 0.70 eV, against a bar of 0.35 and 1.42 for predicting no change", "least_change_taken_as_resolved": "0.95 eV"}}}, "known_limit": "Our DFT code often warns that a k-mesh, which is shifted off Γ, lacks the crystal's symmetry. For 107 bulk crystals with that warning, the HSE06 gaps were within 0.1 eV of VASP's. Its effect on the slabs is untested.", "warnings": ["Nothing tests how far the two crystals would react in time, or whether this interface could be grown. Other faces, endings or oxygen contents can give very different values."], "substrate": {"formula": "ZnSiAs2", "space_group": "I-42d", "lattice_lengths_A": [5.592, 5.592, 10.902], "face": "(110)", "cells_in_the_ending": 1, "outer_planes_before_relaxing": "ZnSiAs₂, ZnSiAs₂ at 2.0 Å", "on_the_relaxed_bare_face": "each element's outermost atom lies at a depth of 0.0 Å for As, 0.8 Å for Zn and 0.9 Å for Si", "hse06_gap_eV": 1.69, "r2scan_rvv10_gap_without_spin_orbit_coupling_eV": 1.37, "spin_orbit_coupling_included": true, "bare_ionisation_energy_eV": 5.37, "bare_electron_affinity_eV": 3.68}, "film": {"formula": "GaAs", "space_group": "F-43m", "lattice_lengths_A": [5.65, 5.65, 5.65], "face": "(110)", "cells_in_the_ending": 1, "outer_planes_before_relaxing": "GaAs, GaAs at 2.0 Å", "on_the_relaxed_bare_face": "each element's outermost atom lies at a depth of 0.0 Å for As and 0.7 Å for Ga", "note": "The lattice lengths are the unstrained crystal's, and the bare levels the strained film's.", "hse06_gap_eV": 1.31, "r2scan_rvv10_gap_without_spin_orbit_coupling_eV": 1.02, "spin_orbit_coupling_included": true, "bare_ionisation_energy_eV": 5.13, "bare_electron_affinity_eV": 3.82}, "fit": "2 cells of GaAs(110) on 1 of ZnSiAs₂(110), with [1-1-2] along [1-11], in 43.1 Å² and 96 atoms; the film is strained by −1.0% and −3.5% in the plane and +1.7% along its normal", "values": {"valence_offset_eV": 0.17, "conduction_offset_eV": -0.22, "work_of_separation_J_per_m2": 1.73, "shortest_distance_across_A": 2.38, "interface_dipole_eV": -0.07, "alignment": "straddling (type I), with the lower conduction edge in GaAs and the higher valence edge in GaAs"}, "standard_errors": {}, "definitions": {"valence_offset_eV": "The film's valence edge less the substrate's.", "conduction_offset_eV": "The film's conduction edge less the substrate's.", "work_of_separation_J_per_m2": "The energy to part the interface into two relaxed slabs, with the film still strained.", "shortest_distance_across_A": "The shortest distance between an atom of the substrate and one of the film.", "interface_dipole_eV": "How far joining raises the film's levels against the substrate's, from where a common vacuum level puts them."}, "search": ["the learned potential PET-MAD, with D3's dispersion, relaxed 32 placings, and has a work of separation of 1.72 J/m² for this one", "ZnSiAs₂ ends, before relaxing and in one cell of its face, in ZnSiAs₂, ZnSiAs₂ at 2.0 Å", "GaAs ends, before relaxing and in one cell of its face, in GaAs, GaAs at 2.0 Å"], "other_endings": [], "bonding": "shortest distance across 2.38 Å (As–Si, the film's atom first); contacts within 1.17 times their covalent radii and 0.7 Å of both atoms' shortest: As–Si 2.3 per nm² at 2.38 Å, As–Zn 2.3 per nm² at 2.40 Å, Ga–As 4.6 per nm² at 2.41–2.48 Å", "structure": {"cell_A": [[6.734, 0.0, 0.0], [-2.091, 6.401, 0.0], [0.0, 0.0, 60.48]], "symbols": "As Zn Si As As Zn Si As As Zn Si As As Zn Si As As Zn Si As As Zn Si As As Zn Si As As Zn Si As As Zn Si As As Zn Si As As Zn Si As As Zn Si As Ga As Ga As Ga As Ga As Ga As Ga As Ga As Ga As Ga As Ga As Ga As Ga As Ga As Ga As Ga As Ga As Ga As Ga As Ga As Ga As Ga As Ga As Ga As Ga As", "substrate_atoms": 48, "positions_from_the_learned_potential_A": [[1.37, 3.94, 6.89], [-0.71, 3.01, 7.69], [1.56, 6.02, 7.72], [5.73, 0.6, 7.2], [2.27, 0.79, 9.19], [2.26, 3.27, 9.14], [-2.06, 6.39, 9.23], [4.59, 4.02, 9.33], [5.69, 0.82, 11.18], [3.38, 0.01, 11.25], [5.69, 3.18, 11.25], [1.19, 3.96, 11.26], [4.56, 3.96, 13.16], [6.73, 0.0, 13.21], [2.32, 3.2, 13.21], [2.29, 0.84, 13.26], [1.25, 4.04, 15.14], [5.69, 3.2, 15.18], [3.37, 0.0, 15.18], [5.6, 0.76, 15.23], [2.23, 0.76, 17.11], [2.32, 3.2, 17.16], [6.73, 0.0, 17.16], [4.61, 4.04, 17.21], [5.66, 0.84, 19.09], [3.37, 0.0, 19.14], [5.69, 3.2, 19.14], [1.19, 3.96, 19.19], [4.56, 3.96, 21.07], [6.73, 0.0, 21.12], [2.32, 3.2, 21.12], [2.29, 0.84, 21.17], [1.25, 4.04, 23.04], [5.69, 3.2, 23.09], [3.37, 0.0, 23.09], [5.6, 0.76, 23.14], [2.23, 0.77, 25.01], [2.32, 3.2, 25.07], [-2.09, 6.4, 25.06], [4.61, 4.04, 25.12], [5.65, 0.83, 26.97], [3.36, 0.01, 27.01], [-1.03, 3.19, 27.04], [1.2, 3.98, 27.1], [4.55, 3.99, 28.96], [0.02, 0.05, 28.98], [2.3, 3.13, 29.01], [2.29, 0.82, 29.0], [-1.75, 6.15, 52.9], [2.46, 0.66, 53.59], [3.36, 0.01, 51.38], [5.65, 0.79, 51.26], [-2.07, 6.39, 49.23], [2.31, 0.77, 49.28], [1.28, 6.4, 47.23], [5.65, 0.79, 47.23], [-2.09, 6.4, 45.19], [2.29, 0.79, 45.19], [1.28, 6.4, 43.16], [5.65, 0.79, 43.16], [-2.09, 6.4, 41.13], [2.29, 0.79, 41.13], [1.28, 6.4, 39.1], [5.65, 0.79, 39.1], [-2.09, 6.4, 37.07], [2.29, 0.79, 37.07], [1.28, 6.4, 35.05], [5.65, 0.79, 35.06], [6.72, 0.01, 33.03], [2.28, 0.77, 33.04], [3.39, 0.06, 31.01], [5.68, 0.74, 30.99], [2.66, 2.95, 52.9], [4.78, 3.86, 53.59], [5.68, 3.21, 51.38], [1.24, 3.99, 51.26], [2.34, 3.19, 49.23], [4.63, 3.97, 49.28], [-1.04, 3.2, 47.23], [1.24, 3.99, 47.23], [2.33, 3.2, 45.19], [4.61, 3.99, 45.19], [-1.04, 3.2, 43.16], [1.24, 3.99, 43.16], [2.33, 3.2, 41.13], [4.61, 3.99, 41.13], [-1.04, 3.2, 39.1], [1.24, 3.99, 39.1], [2.33, 3.2, 37.07], [4.61, 3.99, 37.07], [-1.04, 3.2, 35.04], [1.25, 3.98, 35.03], [2.35, 3.18, 33.0], [4.62, 3.99, 33.0], [5.68, 3.13, 30.98], [1.24, 4.01, 30.96]], "relaxed_positions_A": [[1.37, 3.94, 6.89], [-0.71, 3.01, 7.69], [1.56, 6.02, 7.72], [5.73, 0.6, 7.2], [2.27, 0.79, 9.19], [2.26, 3.27, 9.14], [-2.06, 6.39, 9.23], [4.59, 4.02, 9.33], [5.69, 0.82, 11.18], [3.38, 0.01, 11.25], [5.69, 3.18, 11.25], [1.19, 3.96, 11.26], [4.56, 3.96, 13.16], [6.73, 0.0, 13.21], [2.32, 3.2, 13.21], [2.29, 0.84, 13.26], [1.25, 4.04, 15.14], [5.69, 3.2, 15.18], [3.37, 0.0, 15.18], [5.6, 0.76, 15.23], [2.23, 0.76, 17.11], [2.32, 3.2, 17.16], [6.73, 0.0, 17.16], [4.61, 4.04, 17.21], [5.66, 0.84, 19.09], [3.37, 0.0, 19.14], [5.69, 3.2, 19.14], [1.19, 3.96, 19.19], [4.56, 3.96, 21.07], [6.73, 0.0, 21.12], [2.32, 3.2, 21.12], [2.29, 0.84, 21.17], [1.25, 4.04, 23.04], [5.69, 3.2, 23.09], [3.37, 0.0, 23.09], [5.6, 0.76, 23.14], [2.23, 0.76, 25.0], [2.32, 3.2, 25.08], [-2.09, 6.4, 25.06], [4.62, 4.04, 25.13], [5.65, 0.83, 26.97], [3.36, 0.01, 27.02], [-1.03, 3.19, 27.05], [1.19, 3.98, 27.11], [4.54, 3.99, 28.97], [0.02, 0.05, 28.98], [2.3, 3.13, 29.02], [2.3, 0.82, 29.02], [-1.74, 6.14, 52.92], [2.47, 0.65, 53.6], [3.37, 0.0, 51.4], [5.66, 0.78, 51.28], [-2.07, 6.38, 49.25], [2.31, 0.76, 49.29], [1.29, 6.39, 47.24], [5.66, 0.78, 47.24], [-2.08, 6.39, 45.21], [2.29, 0.78, 45.21], [1.29, 6.39, 43.18], [5.66, 0.78, 43.18], [-2.08, 6.39, 41.15], [2.29, 0.78, 41.15], [1.29, 6.39, 39.12], [5.66, 0.78, 39.12], [-2.08, 6.39, 37.09], [2.29, 0.78, 37.09], [1.29, 6.39, 35.07], [5.66, 0.78, 35.08], [6.73, 0.01, 33.05], [2.28, 0.76, 33.05], [3.4, 0.06, 31.02], [5.68, 0.74, 31.01], [2.67, 2.94, 52.92], [4.79, 3.85, 53.6], [5.69, 3.2, 51.4], [1.25, 3.98, 51.28], [2.35, 3.18, 49.25], [4.64, 3.96, 49.29], [-1.03, 3.19, 47.24], [1.25, 3.98, 47.24], [2.33, 3.19, 45.21], [4.62, 3.98, 45.21], [-1.03, 3.19, 43.18], [1.25, 3.98, 43.18], [2.33, 3.19, 41.15], [4.62, 3.98, 41.15], [-1.03, 3.19, 39.12], [1.25, 3.98, 39.12], [2.33, 3.19, 37.09], [4.62, 3.98, 37.09], [-1.03, 3.19, 35.05], [1.25, 3.98, 35.04], [2.35, 3.18, 33.02], [4.63, 3.99, 33.01], [5.68, 3.13, 30.99], [1.25, 4.0, 30.97]], "largest_force_eV_per_A": 0.012}, "run_times": ["structure search with the learned potential PET-MAD and D3 (96 atoms): 173 s on 16 vCPUs (AMD EPYC).", "r²SCAN+rVV10 potentials and edges of a bulk crystal in our DFT code, 2 runs (2 to 8 atoms): 8 to 9 s each on 16 vCPUs (AMD EPYC, Intel Xeon).", "HSE06 band edges of a bulk crystal in our DFT code, 2 runs (2 to 8 atoms): 11 to 18 s each on 16 vCPUs (Intel Xeon).", "r²SCAN+rVV10 relaxation of a slab in our DFT code, 3 runs (48 to 96 atoms): 76 to 332 s each on 16 vCPUs (AMD EPYC).", "r²SCAN+rVV10 single point of a slab in our DFT code, 3 runs (48 to 96 atoms): 45 to 189 s each on 16 vCPUs (AMD EPYC)."]}